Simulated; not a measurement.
{"material": "Fd-3m YIr₂(110) on F-43m GaP(110)", "family": "metals on semiconductors and insulators", "design": {"substrate": "GaP", "film": "YIr2", "fit": 1}, "method": "One abrupt interface between two stoichiometric slabs in vacuum, at 0 K, with the film strained to the substrate. Indices are on the axes of each space group's standard setting. Each crystal was relaxed beforehand in r²SCAN+rVV10 in VASP. The learned potential PET-MAD ranked its faces and endings, and with D3 chose the arrangement, and but for magnetic metals and some other magnets set the film's thinning and inner displacements and each slab's far face, which DFT holds as they are. r²SCAN+rVV10 in our DFT code (PAW, 480 eV, dipole correction) relaxed up to 6 Å on each side of the interface, and the same atoms of each slab alone, for up to three pairs of endings. The values are those of the pair with the highest work of separation less the cost of its two cuts, which is the potential's less what the bare slabs gain in DFT. Band edges are those of the unstrained bulk crystals in HSE06, plus any spin–orbit shift from r²SCAN in VASP, lined up by the atoms' potentials in each slab's middle, and followed to the interface along any field there.", "check_against_measurements": {"summary": "The barriers were compared with published measurements on 249 pairs, whatever face was measured and with a pair's two barriers related by its measured gap, and were 0.45 eV off for electrons and 0.53 for holes (root mean square), with the largest misses on wide gaps. Their differences between two substrates under one metal beat predicting none, though for electrons only narrowly without the gaps of over 5 eV, but those between two metals on one substrate didn't: they were 0.44 eV off against 0.38, though 70% of those measured at 0.2 eV or more had the right sign. The works were compared with those of 62 pairs, mostly from liquid drops on ceramics or glass and then raised by 28% (the median by which the solid metals' calculated surface energies exceed their liquids' measured surface tensions), and were 0.76 J/m² too high on average, most of all on nitrides, SiC and diamond, and their differences were worse than predicting none (1.04 against 0.54 J/m²). The dipole is unchecked. Where two metals' barriers were calculated to differ by 0.65 eV or more, the measured difference was typically a third of that, so a ranking of metals is the calculation's, and may not hold in real contacts. The 25 electron barriers that were calculated at 0.6 eV or less, with 1.5 eV or more for holes, were 0.5 eV too low on average. About a fifth of the library was added after this comparison: most of its magnets, ordered alloys and semimetals, every crystal of over 24 atoms, and those with Pr, Nd or a noble gas. Eleven electron barriers with those metals, seven of them Cr's, were then 0.77 eV off, or 0.43 without Cr on BN, which was 2.2 eV too low. Three more were stopped unfinished.", "properties": {"electron barrier": {"bar": "missed, with an error in a change of substrate of 0.63 eV, against a bar of 0.40 and 1.31 for predicting no change", "least_change_taken_as_resolved": "0.65 eV"}, "hole barrier": {"bar": "missed, with an error in a change of substrate of 0.80 eV, against a bar of 0.40 and 1.71 for predicting no change", "least_change_taken_as_resolved": "0.8 eV"}}, "failed": {"a barrier's change between two metals on one substrate": "an error of 0.44 eV, against a bar of 0.40 and 0.38 for predicting no change", "work of separation": "an error in a change of 1.04 J/m², against a bar of 0.45 and 0.54 for predicting no change"}}, "known_limit": "Against measurements of liquid metals on crystals with a gap, this method's works of separation did worse than predicting no change. They are those of ideal, clean faces, and can be many times the measured ones, above all on diamond, SiC and nitrides. Our DFT code often warns that a k-mesh, which is shifted off Γ, lacks the crystal's symmetry. For 107 bulk crystals with that warning, the HSE06 gaps were within 0.1 eV of VASP's. Its effect on the slabs is untested.", "warnings": ["Nothing tests how far the two crystals would react in time, or whether this interface could be grown. Other faces, endings or oxygen contents can give very different values."], "caution": "Some of these results are doubtful; see the notes after them.", "substrate": {"formula": "GaP", "space_group": "F-43m", "lattice_lengths_A": [5.434, 5.434, 5.434], "face": "(110)", "cells_in_the_ending": 1, "outer_planes_before_relaxing": "GaP, GaP at 1.9 Å", "on_the_relaxed_bare_face": "each element's outermost atom lies at a depth of 0.0 Å for P and 0.6 Å for Ga", "hse06_gap_eV": 2.21, "r2scan_rvv10_gap_without_spin_orbit_coupling_eV": 1.79, "spin_orbit_coupling_included": true, "bare_ionisation_energy_eV": 5.75, "bare_electron_affinity_eV": 3.54}, "film": {"formula": "YIr2", "space_group": "Fd-3m", "lattice_lengths_A": [7.514, 7.514, 7.514], "face": "(110)", "cells_in_the_ending": 1, "outer_planes_before_relaxing": "Ir₂, Y₂Ir₂ at 1.3 Å, Ir₂ at 2.7 Å", "on_the_relaxed_bare_face": "each element's outermost atom lies at a depth of 0.0 Å for Ir and 0.9 Å for Y", "note": "The lattice lengths are the unstrained crystal's, and the bare levels the strained film's.", "bare_work_function_eV": 4.5}, "fit": "1 cell of YIr₂(110) on 2 of GaP(110), with [1-10] along [001], in 41.8 Å² and 70 atoms; the film is strained by +2.3% and +2.3% in the plane and −1.9% along its normal", "values": {"electron_barrier_eV": 1.29, "hole_barrier_eV": 0.92, "work_of_separation_J_per_m2": 2.92, "shortest_distance_across_A": 2.28, "interface_dipole_eV": -0.33}, "standard_errors": {}, "definitions": {"electron_barrier_eV": "The substrate's conduction edge less the Fermi level.", "hole_barrier_eV": "The Fermi level less the substrate's valence edge.", "work_of_separation_J_per_m2": "The energy to part the interface into two relaxed slabs, with the film still strained.", "shortest_distance_across_A": "The shortest distance between an atom of the substrate and one of the film.", "interface_dipole_eV": "How far joining raises the film's levels against the substrate's, from where a common vacuum level puts them."}, "search": ["the learned potential PET-MAD, with D3's dispersion, relaxed 30 placings of 3 pairs of endings, and has a work of separation of 3.09 J/m² for this one", "GaP ends, before relaxing and in one cell of its face, in GaP, GaP at 1.9 Å", "YIr₂ ends, before relaxing and in one cell of its face, in Ir₂, Y₂Ir₂ at 1.3 Å, Ir₂ at 2.7 Å"], "other_endings": ["in the same DFT with YIr₂ ending in Ir, Y₂Ir₂ at 1.3 Å, Ir₂ at 2.7 Å (the cut goes through a plane of Ir₂, and leaves it partly filled, with Ir), which ranks 0.49 J/m² behind: electron barrier 1.47 eV, hole barrier 0.74 eV, dipole −0.80 eV and work of separation 2.35 J/m², with a bare work function of 4.21 eV for YIr₂ and Ir–P nearest across (its joined cell's furthest atom, of Ga, moved 0.80 Å)", "in the same DFT with YIr₂ ending in Y₂Ir₂, Ir₂ at 1.3 Å, Y₂Ir₂ at 2.7 Å, which ranks 0.77 J/m² behind: electron barrier 1.16 eV, hole barrier 1.06 eV, dipole −1.09 eV and work of separation 2.15 J/m², with a bare work function of 3.60 eV for YIr₂ and Ir–P nearest across (its joined cell's furthest atom, of Ga, moved 1.18 Å)"], "bonding": "shortest distance across 2.28 Å (Ir–P, the film's atom first); contacts within 1.17 times their covalent radii and 0.7 Å of both atoms' shortest: Ir–P 9.6 per nm² at 2.28–2.45 Å, Ir–Ga 9.6 per nm² at 2.49–2.70 Å, Y–P 2.4 per nm² at 2.81 Å, Y–Ga 7.2 per nm² at 3.01–3.18 Å", "structure": {"cell_A": [[0.0, 5.434, 0.0], [-7.685, 0.0, 0.0], [0.0, 0.0, 44.8]], "symbols": "Ga P Ga P Ga P Ga P Ga P Ga P Ga P Ga P Ga P Ga P Ga P Ga P Ga P Ga P Ga P Ga P Ga P Ga P Ga P Ga P Y Y Ir Ir Ir Ir Y Y Ir Ir Ir Ir Y Y Ir Ir Ir Ir Y Y Ir Ir Ir Ir Y Y Ir Ir Ir Ir", "substrate_atoms": 40, "positions_from_the_learned_potential_A": [[-1.93, 2.34, 7.82], [-3.85, 1.2, 7.22], [-3.84, 0.0, 9.27], [-1.92, 4.08, 9.36], [-1.92, 2.7, 11.29], [-3.84, 1.34, 11.25], [-3.84, 0.0, 13.18], [-1.92, 4.08, 13.18], [-1.92, 2.72, 15.11], [-3.84, 1.36, 15.11], [-3.84, 0.0, 17.03], [-1.92, 4.08, 17.03], [-1.92, 2.72, 18.95], [-3.84, 1.36, 18.95], [-3.87, 5.42, 20.84], [-1.93, 4.12, 20.82], [-1.83, 2.79, 22.7], [-3.78, 1.37, 22.72], [-4.05, 0.31, 24.8], [-1.38, 3.64, 24.92], [-5.77, 2.34, 7.82], [-0.01, 1.2, 7.22], [-0.0, 0.0, 9.27], [-5.77, 4.08, 9.36], [-5.76, 2.7, 11.29], [-0.0, 1.34, 11.25], [0.0, 0.0, 13.18], [-5.76, 4.08, 13.18], [-5.76, 2.72, 15.11], [0.0, 1.36, 15.11], [0.0, 0.0, 17.03], [-5.76, 4.08, 17.03], [-5.76, 2.72, 18.95], [0.0, 1.36, 18.95], [-7.68, 5.42, 20.85], [-5.78, 4.04, 20.92], [-5.74, 2.63, 22.83], [-0.03, 1.32, 22.78], [-1.09, 0.62, 24.78], [-5.33, 3.79, 24.88], [-0.05, 2.07, 37.58], [-2.26, 4.79, 37.57], [-5.0, 0.71, 37.4], [-4.99, 3.42, 37.41], [-7.0, 4.78, 36.52], [-2.99, 2.06, 36.52], [-4.07, 4.78, 34.99], [-5.92, 2.06, 34.99], [-1.15, 3.42, 35.09], [-1.15, 0.71, 35.09], [-3.06, 2.06, 33.83], [-6.94, 4.78, 33.83], [-0.21, 2.07, 32.48], [-2.1, 4.78, 32.48], [-5.0, 0.71, 32.48], [-5.0, 3.43, 32.48], [-6.92, 4.78, 31.18], [-3.08, 2.06, 31.18], [-4.09, 4.79, 29.89], [-5.93, 2.07, 29.88], [-1.13, 3.4, 29.85], [-1.13, 0.72, 29.83], [-3.14, 2.11, 28.62], [-6.87, 4.8, 28.58], [-0.04, 2.06, 27.21], [-2.24, 4.83, 27.34], [-4.97, 0.67, 27.22], [-4.95, 3.36, 27.13], [-7.13, 4.62, 25.99], [-2.76, 2.08, 25.98]], "relaxed_positions_A": [[-1.93, 2.34, 7.82], [-3.85, 1.2, 7.22], [-3.84, 0.0, 9.27], [-1.92, 4.08, 9.36], [-1.92, 2.7, 11.29], [-3.84, 1.34, 11.25], [-3.84, 0.0, 13.18], [-1.92, 4.08, 13.18], [-1.92, 2.72, 15.11], [-3.84, 1.36, 15.11], [-3.84, 0.0, 17.03], [-1.92, 4.08, 17.03], [-1.92, 2.72, 18.95], [-3.84, 1.36, 18.95], [-3.88, 5.43, 20.85], [-1.94, 4.13, 20.81], [-1.87, 2.81, 22.71], [-3.79, 1.38, 22.73], [-3.94, 0.24, 24.81], [-1.43, 3.67, 24.91], [-5.77, 2.34, 7.82], [-0.01, 1.2, 7.22], [-0.0, 0.0, 9.27], [-5.77, 4.08, 9.36], [-5.76, 2.7, 11.29], [-0.0, 1.34, 11.25], [0.0, 0.0, 13.18], [-5.76, 4.08, 13.18], [-5.76, 2.72, 15.11], [0.0, 1.36, 15.11], [0.0, 0.0, 17.03], [-5.76, 4.08, 17.03], [-5.76, 2.72, 18.95], [0.0, 1.36, 18.95], [-7.68, 5.42, 20.86], [-5.78, 4.04, 20.93], [-5.75, 2.64, 22.86], [-0.05, 1.35, 22.77], [-1.05, 0.63, 24.79], [-5.33, 3.8, 24.9], [-0.04, 2.05, 37.59], [-2.24, 4.77, 37.59], [-4.99, 0.69, 37.42], [-4.98, 3.41, 37.42], [-6.99, 4.76, 36.53], [-2.98, 2.05, 36.53], [-4.06, 4.77, 35.01], [-5.91, 2.05, 35.01], [-1.14, 3.41, 35.11], [-1.14, 0.69, 35.11], [-3.05, 2.04, 33.85], [-6.93, 4.76, 33.85], [-0.19, 2.05, 32.5], [-2.09, 4.77, 32.5], [-4.99, 0.69, 32.5], [-4.98, 3.41, 32.5], [-6.91, 4.76, 31.19], [-3.07, 2.05, 31.19], [-4.08, 4.77, 29.9], [-5.92, 2.05, 29.89], [-1.13, 3.4, 29.86], [-1.12, 0.7, 29.87], [-3.14, 2.12, 28.64], [-6.82, 4.76, 28.63], [-0.06, 2.04, 27.26], [-2.22, 4.82, 27.34], [-4.93, 0.64, 27.29], [-4.96, 3.33, 27.14], [-7.14, 4.6, 26.03], [-2.76, 2.07, 26.01]], "largest_force_eV_per_A": 0.053}, "notes_on_the_results": {"warnings": ["The joined cell has rearranged, moving an atom of Ga in GaP by 1.2 Å, and another search could end elsewhere."]}, "run_times": ["structure search with the learned potential PET-MAD and D3 (70 atoms): 112 s on 16 vCPUs (Intel Xeon).", "r²SCAN+rVV10 potentials and edges of a bulk crystal in our DFT code (2 atoms): 3 s on 16 vCPUs (AMD EPYC).", "HSE06 band edges of a bulk crystal in our DFT code (2 atoms): 8 s on 16 vCPUs (Intel Xeon).", "r²SCAN+rVV10 relaxation of a slab in our DFT code, 7 runs (30 to 70 atoms): 34 to 209 s each on 16 vCPUs (Intel Xeon).", "r²SCAN+rVV10 single point of a slab in our DFT code, 7 runs (30 to 70 atoms): 37 to 132 s each on 16 vCPUs (Intel Xeon)."]}